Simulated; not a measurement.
{"formula": "Ca5Sn2Bi6", "space_group": "Pbam", "property": "plasma frequency and Fermi velocity", "method": {"name": "r²SCAN+rVV10", "program": "The DFT code and BoltzTraP2 26.3.1", "known_error": "In our tests on 28 metals, its plasma frequencies missed the measured ones by 13% in the median and were mostly too high, most of all in the magnets Fe and FeSn, at 1.7 and 2.6 times the measured."}, "notes": ["BoltzTraP2 interpolated the bands from 800 irreducible k-points. The sums over the Fermi surface are at 300 K, without spin–orbit coupling. The plasma frequency is Drude's, unscreened. All electrons are taken to have one mean free path λ, which isn't calculated. Correlations that make electrons heavier are left out.", "The remaining notes are on the crystal's structure and ground state.", "The ground state's band edges weren't searched for again with spin–orbit coupling, so its gap with that may be too wide. The ground state's two gaps alone don't show whether spin–orbit coupling has inverted the bands."], "caution": "Some of these results are doubtful; see the notes after them.", "structure": {"cell": {"a": 12.974, "b": 14.179, "c": 4.55}, "sites": [["Ca", "2a", 0, 0, 0], ["Ca", "4g", 0.1412, 0.2443, 0], ["Ca", "4g", 0.1466, 0.551, 0], ["Sn", "4h", 0.2061, 0.8808, 0.5], ["Bi", "4g", 0.1072, 0.7825, 0], ["Bi", "4h", 0.0649, 0.3939, 0.5], ["Bi", "4h", 0.1637, 0.0831, 0.5]], "relaxed_in": "r²SCAN+rVV10", "starting_structure": "a guess, made by putting other elements into another crystal's structure, and relaxing or resizing it with learned potentials"}, "values": {"plasma_frequency_eV": 0.23, "rms_fermi_velocity_1e5_m_per_s": 2.46, "resistivity_times_mean_free_path_1e-16_ohm_m2": null, "lowest_plasma_frequency_eV": 0.19, "highest_plasma_frequency_eV": 0.28, "resistivity_times_mean_free_path_along_best_axis_1e-16_ohm_m2": null, "resistivity_times_mean_free_path_along_worst_axis_1e-16_ohm_m2": null}, "ground_state": {"method": "r²SCAN+rVV10", "program": "dft", "energy_above_hull_meV_per_atom": 9, "magnetic_order": "none"}, "notes_on_the_results": {"notes": ["The plasma frequency is 0.28 eV along b, 0.22 along c and 0.19 along a, with a root mean square of 0.23. On their own k-mesh, these sums have 0.011 states per eV and atom at the Fermi level.", "The resistivity times λ is 1900 × 10⁻¹⁶ Ω m² along b, 2500 along c and 3400 along a, with a harmonic mean of 2400. A product of over 999 isn't given as a value, since it is only rough, and the k-mesh's noise can make it far too low.", "A plasma frequency under 0.2 eV may be mostly the k-mesh's noise.", "In this method it has few carriers, whose number rests on a slight overlap of the bands, so these figures are only rough.", "The remaining notes are on the crystal's structure and ground state.", "The ground state's bands, in r²SCAN+rVV10, touch or overlap only slightly, and that functional can close a real gap."]}, "run_times": {"this_property": ["r²SCAN+rVV10 single point with band energies, 9 runs (26 atoms, 81 k-points): from 42 s (bands at 24 k-points) to 6.2 min (bands at 800 k-points) on 16 vCPUs (Intel Xeon), summing to 28 min.", "BoltzTraP2, band interpolation and Boltzmann transport, 5 runs (26 atoms, 8 bands): from 3 s (24 irreducible k-points) to 6 s (800 irreducible k-points) on 4 vCPUs (AMD EPYC), summing to 19 s.", "Together these used 7.5 vCPU-hours."]}}